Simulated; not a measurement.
{"formula": "ZnAu2O4", "space_group": "I4_1/a", "property": "lattice thermal conductivity", "of": {"temperature_K": 300}, "method": {"name": "harmonic phonons by finite displacements in r²SCAN", "program": "Our DFT code for the forces and phonopy 4.13 for the interpolation, with our own scripts for the force constants and sums", "known_error": "In our tests of r²SCAN, 11 of 136 crystals with a measured structure had an imaginary mode, and in 7 crystals whose lowest mode was at 20i to 73i cm⁻¹, VASP's lay within 9 cm⁻¹ of it."}, "notes": ["Wavevectors q are in the reciprocal axes of the conventional cell.", "The values leave out spin–orbit coupling.", "The remaining notes are on the crystal's structure and ground state.", "The gap of an oxide of Zn, Cd, In or tetravalent Sn in r²SCAN is often half the real one."], "structure": {"origin_choice": 2, "cell": {"a": 5.663, "c": 10.441}, "sites": [["Au", "8c", 0, 0, 0], ["Zn", "4b", 0, 0.25, 0.625], ["O", "16f", 0.1947, 0.0571, 0.8411]], "relaxed_in": "r²SCAN", "starting_structure": "a guess, made by putting other elements into a structure that a learned potential had relaxed, and scaling its cell"}, "values": {"conductivity_W_per_m_K": null}, "ground_state": {"method": "r²SCAN", "program": "our DFT code", "energy_above_hull_meV_per_atom": 49, "magnetic_order": "none"}, "notes_on_the_results": {"notes": ["No conductivity was calculated, since the Boltzmann equation needs every phonon to be real.", "There are imaginary modes at 2 of the 5 wavevectors that were calculated. The lowest calculated mode is 15i cm⁻¹ at q = (1/3, 0, 1). It has 80% of its kinetic energy on Zn and 15% on Au, and moves the atoms mostly along c. Zn moves furthest. So the crystal would probably distort at 0 K, unless zero-point motion prevents it. Heat can make such a structure stable, which harmonic phonons can't show.", "The remaining notes are on the crystal's structure and ground state.", "The crystal lies 49 meV per atom above another structure of this formula, one from our own calculations in space group C2/m."]}, "run_times": {"this_property": ["Our DFT code, r²SCAN single point, 16 runs (14 atoms): from 10 s (135 k-points) to 29 s (128 k-points) on 4 vCPUs (AMD EPYC), summing to 6.6 min.", "Our DFT code, r²SCAN single point, 63 runs: from 18 s (28 atoms, 64 k-points) to 38 s (42 atoms, 45 k-points) on 16 vCPUs, summing to 27 min.", "Our DFT code, r²SCAN DFPT permittivity and Born charges with their ground state (14 atoms, 5×5×5 k-mesh, further k-points of its own for the field's response): 17 s on 16 vCPUs (AMD EPYC).", "phonopy, phonon spectrum and thermal properties from given force constants (14 atoms): 8 s on 4 vCPUs (AMD EPYC).", "phonopy, phonon density of states from given force constants (14 atoms): 4 s on 4 vCPUs (AMD EPYC).", "Together these used 7.7 vCPU-hours."]}}